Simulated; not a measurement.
{"series": "The ideal strength of rock-salt crystals in compression along [1 0 0]", "what_changes": "the crystal", "about": "These values are gathered from the members' own records, and the series may have further members that aren't given here. A pair of members is compared in the methods that have both. The methods disagree on it if two put it in opposite orders, each by more than any stated margin, and it's otherwise too close to tell if one is within that margin. Signs are counted likewise. A percentage is null where the mean size is within the margin. Agreement between methods doesn't show that they're right.", "quantities": [{"quantity": "the peak stress, in GPa", "methods_and_checks": ["The ideal strength is the first peak of the true stress against the engineering strain, along a path that keeps the cell's periodicity and the symmetry that the load leaves. It is an upper bound for a crystal with no defects, and real ones usually fail far below it. Each functional followed its own path in VASP 6.6.1 (a patched build). Values of this sort haven't been checked against measurements."], "members": [{"member": "rock-salt TiN", "note": "In r²SCAN the path becomes unstable at about 11.2% strain and 122.0 GPa, which is 21% of its highest stress, by a soft phonon at q = (0, 0.5, -0.5). Beyond that the crystal would leave this path. It may fail there, or turn into a less symmetric form that carries more, which wasn't followed. In r²SCAN there is no peak. The stress hadn't clearly fallen at a strain of 30.0%, where the path was ended. Its highest was 573.6 GPa. In PBEsol there is no peak. The stress hadn't clearly fallen at a strain of 30.0%, where the path was ended. Its highest was 576.5 GPa. In RPBE there is no peak. The stress hadn't clearly fallen at a strain of 30.0%, where the path was ended. Its highest was 520.3 GPa."}, {"member": "rock-salt ZrN", "note": "In r²SCAN the path becomes unstable at about 12.1% strain and 124.8 GPa, which is 35% of its highest stress, by a soft phonon at q = (0, 0.5, -0.5). Beyond that the crystal would leave this path. It may fail there, or turn into a less symmetric form that carries more, which wasn't followed.", "r2SCAN": 359.6, "PBEsol": 358.2, "RPBE": 313.9}, {"member": "rock-salt NbN", "note": "In PBEsol there is no peak. The stress hadn't clearly fallen at a strain of 30.0%, where the path was ended. Its highest was 464.5 GPa. In r²SCAN this structure is unstable, or nearly so, even with no load: its lowest phonon is 10.63i THz at q = (1, 0, 0), and its stiffness's least eigenvalue 65 GPa. So the values are those of a crystal that may distort only as far as its cell and symmetry allow.", "r2SCAN": 431.2, "RPBE": 381.6}], "agreement": {"margin": 0.2, "all methods": {"on_each_member's_sign": {"agree": 2, "disagree": 0}, "on_each_pair's_order": {"agree": 1, "disagree": 0}}, "RPBE against r2SCAN": {"on_each_member's_sign": {"agree": 2, "disagree": 0}, "on_each_pair's_order": {"agree": 1, "disagree": 0}, "mean_difference": -47.7, "mean_absolute_difference_as_percent_of_the_mean_size": 12.1, "mean_absolute_difference_in_changes_between_members_as_percent_of_their_mean_size": 5.4}}}, {"quantity": "the strain at the peak, in per cent", "methods_and_checks": ["The ideal strength is the first peak of the true stress against the engineering strain, along a path that keeps the cell's periodicity and the symmetry that the load leaves. It is an upper bound for a crystal with no defects, and real ones usually fail far below it. Each functional followed its own path in VASP 6.6.1 (a patched build). Values of this sort haven't been checked against measurements."], "members": [{"member": "rock-salt TiN", "note": "In r²SCAN the path becomes unstable at about 11.2% strain and 122.0 GPa, which is 21% of its highest stress, by a soft phonon at q = (0, 0.5, -0.5). Beyond that the crystal would leave this path. It may fail there, or turn into a less symmetric form that carries more, which wasn't followed. In r²SCAN there is no peak. The stress hadn't clearly fallen at a strain of 30.0%, where the path was ended. Its highest was 573.6 GPa. In PBEsol there is no peak. The stress hadn't clearly fallen at a strain of 30.0%, where the path was ended. Its highest was 576.5 GPa. In RPBE there is no peak. The stress hadn't clearly fallen at a strain of 30.0%, where the path was ended. Its highest was 520.3 GPa."}, {"member": "rock-salt ZrN", "note": "In r²SCAN the path becomes unstable at about 12.1% strain and 124.8 GPa, which is 35% of its highest stress, by a soft phonon at q = (0, 0.5, -0.5). Beyond that the crystal would leave this path. It may fail there, or turn into a less symmetric form that carries more, which wasn't followed.", "r2SCAN": 23.5, "PBEsol": 24.0, "RPBE": 22.8}, {"member": "rock-salt NbN", "note": "In PBEsol there is no peak. The stress hadn't clearly fallen at a strain of 30.0%, where the path was ended. Its highest was 464.5 GPa. In r²SCAN this structure is unstable, or nearly so, even with no load: its lowest phonon is 10.63i THz at q = (1, 0, 0), and its stiffness's least eigenvalue 65 GPa. So the values are those of a crystal that may distort only as far as its cell and symmetry allow.", "r2SCAN": 23.5, "RPBE": 25.5}], "agreement": {"margin": 2.0, "all methods": {"on_each_member's_sign": {"agree": 2, "disagree": 0}, "on_each_pair's_order": {"agree": 0, "disagree": 0, "too_close_to_tell": 1}}, "RPBE against r2SCAN": {"on_each_member's_sign": {"agree": 2, "disagree": 0}, "on_each_pair's_order": {"agree": 0, "disagree": 0, "too_close_to_tell": 1}, "mean_difference": 0.65, "mean_absolute_difference_as_percent_of_the_mean_size": 5.7, "mean_absolute_difference_in_changes_between_members_as_percent_of_their_mean_size": null}}}]}